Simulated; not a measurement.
{"material": "Pbca PdS₂(001) on P-4m2 InGaP₂(001) [zincblende (100)]", "family": "junctions of semiconductors and insulators", "design": {"substrate": "InGaP2", "film": "PdS2", "fit": 1}, "method": "One abrupt interface between two stoichiometric slabs in vacuum, at 0 K, with the film strained to the substrate. Indices are on the axes of each space group's standard setting. Each crystal was relaxed beforehand in r²SCAN+rVV10 in VASP. The learned potential PET-MAD ranked its faces and endings, and with D3 chose the arrangement, and but for magnetic metals and some other magnets set the film's thinning and inner displacements and each slab's far face, which DFT holds as they are. r²SCAN+rVV10 in our DFT code (PAW, 480 eV, dipole correction) relaxed up to 6 Å on each side of the interface, and the same atoms of each slab alone, for up to three pairs of endings. The values are those of the pair with the highest work of separation less the cost of its two cuts, which is the potential's less what the bare slabs gain in DFT. Band edges are those of the unstrained bulk crystals in HSE06, plus any spin–orbit shift from r²SCAN in VASP, lined up by the atoms' potentials in each slab's middle, and followed to the interface along any field there.", "check_against_measurements": {"summary": "The valence offsets were compared with published measurements on 103 pairs, whatever face was measured, and the conduction offsets on 40, many of them derived from measured gaps. They were 0.91 and 0.93 eV off (root mean square). Half of the valence offsets were within 0.38 eV, but 19 missed by over 1 eV, and the worst by 3.9 eV. Sorted afterwards, those with a face that is said to be made neutral by a partly filled plane, or with a warning of a field, did no better than predicting no change, and those with a gap of over 6 eV were about 1.2 eV off. The work and the dipole are unchecked. About a fifth of the library was added after this comparison: most of its magnets, ordered alloys and semimetals, every crystal of over 24 atoms, and those with Pr, Nd or a noble gas.", "properties": {"valence offset": {"bar": "missed, with a mean error in a change of 0.92 eV, against a bar of 0.35 and 1.76 for predicting no change", "least_change_taken_as_resolved": "0.95 eV"}, "conduction offset": {"bar": "missed, with a mean error in a change of 0.70 eV, against a bar of 0.35 and 1.42 for predicting no change", "least_change_taken_as_resolved": "0.95 eV"}}}, "warnings": ["Under this face, InGaP₂'s ordered cell has planes with unlike shares of In and Ga, where a random alloy's are alike. So its bare levels and the values belong to this ordering and ending, and needn't be the alloy's.", "InGaP₂ is a small ordered cell, which stands for a crystal whose mixed atoms are usually disordered. Its gap and band edges may differ from a random one's by a few tenths of an eV.", "Nothing tests how far the two crystals would react in time, or whether this interface could be grown. Other faces, endings or oxygen contents can give very different values."], "caution": "Some of these results are doubtful; see the notes after them.", "substrate": {"formula": "InGaP2", "space_group": "P-4m2", "lattice_lengths_A": [3.985, 3.985, 5.709], "face": "(001)", "cells_in_the_ending": 2, "outer_planes_before_relaxing": "In, P₂ at 1.5 Å, Ga₂ at 2.9 Å", "on_the_relaxed_bare_face": "each element's outermost atom lies at a depth of 0.0 Å for In, 0.3 Å for P and 1.7 Å for Ga", "hse06_gap_eV": 1.78, "r2scan_rvv10_gap_without_spin_orbit_coupling_eV": 1.39, "spin_orbit_coupling_included": true, "bare_ionisation_energy_eV": 4.91, "bare_electron_affinity_eV": 3.12}, "film": {"formula": "PdS2", "space_group": "Pbca", "lattice_lengths_A": [5.48, 5.559, 7.543], "face": "(001)", "cells_in_the_ending": 1, "outer_planes_before_relaxing": "S₂, Pd₂ at 0.6 Å, S₂ at 1.2 Å", "on_the_relaxed_bare_face": "each element's outermost atom lies at a depth of 0.0 Å for S and 0.6 Å for Pd", "note": "The lattice lengths are the unstrained crystal's, and the bare levels the strained film's.", "hse06_gap_eV": 0.91, "r2scan_rvv10_gap_without_spin_orbit_coupling_eV": 0.12, "spin_orbit_coupling_included": true, "bare_ionisation_energy_eV": 5.4, "bare_electron_affinity_eV": 4.5}, "fit": "1 cell of PdS₂(001) on 2 of InGaP₂(001), with [010] along [110], in 31.8 Å² and 68 atoms; the film is strained by +2.8% and +1.4% in the plane and −4.7% along its normal", "values": {"valence_offset_eV": -0.31, "conduction_offset_eV": -1.18, "work_of_separation_J_per_m2": 0.6, "shortest_distance_across_A": 2.84, "interface_dipole_eV": 0.19, "alignment": "staggered (type II), with the lower conduction edge in PdS₂ and the higher valence edge in InGaP₂"}, "standard_errors": {}, "definitions": {"valence_offset_eV": "The film's valence edge less the substrate's.", "conduction_offset_eV": "The film's conduction edge less the substrate's.", "work_of_separation_J_per_m2": "The energy to part the interface into two relaxed slabs, with the film still strained.", "shortest_distance_across_A": "The shortest distance between an atom of the substrate and one of the film.", "interface_dipole_eV": "How far joining raises the film's levels against the substrate's, from where a common vacuum level puts them."}, "search": ["the learned potential PET-MAD, with D3's dispersion, relaxed 32 placings of 2 pairs of endings, and has a work of separation of 0.65 J/m² for this one", "InGaP₂(001) is made neutral by a partly filled outer plane, and ends, before relaxing and in 2 cells of its face, in In, P₂ at 1.5 Å, Ga₂ at 2.9 Å", "PdS₂ ends, before relaxing and in one cell of its face, in S₂, Pd₂ at 0.6 Å, S₂ at 1.2 Å", "InGaP₂'s indices are on its ordered cell's axes, and its (001) is the (100) face of its parent zincblende"], "other_endings": ["in the same DFT with InGaP₂ ending in Ga, P₂ at 1.3 Å, In₂ at 2.9 Å, which ranks 0.04 J/m² behind: valence offset −0.28 eV, conduction offset −1.15 eV, dipole −0.21 eV and work of separation 0.49 J/m², with a bare ionisation energy of 5.33 eV for InGaP₂ and Pd–Ga nearest across (its joined cell's furthest atom, of Ga, moved 0.80 Å; less sure, for states deep in a bare slab's gap)"], "bonding": "shortest distance across 2.84 Å (Pd–In, the film's atom first); contacts within 1.17 times their covalent radii and 0.7 Å of both atoms' shortest: Pd–In 3.1 per nm² at 2.84 Å", "structure": {"cell_A": [[3.985, 3.985, 0.0], [-3.985, 3.985, 0.0], [0.0, 0.0, 56.0]], "symbols": "In P P Ga Ga P P In In P P Ga Ga P P In In P P Ga Ga P P In In P P Ga Ga P P In S S Pd Pd S S S S Pd Pd S S S S Pd Pd S S S S Pd Pd S S S S Pd Pd S S S S Pd Pd S S", "substrate_atoms": 32, "positions_from_the_learned_potential_A": [[-0.01, 0.01, 6.97], [-0.0, 5.62, 7.3], [-0.0, 2.36, 7.3], [1.99, 1.99, 8.7], [1.99, 5.98, 8.7], [2.01, 3.98, 10.03], [-2.01, 3.98, 10.03], [0.0, 0.0, 11.57], [0.0, 3.98, 11.57], [0.0, 5.98, 13.12], [0.0, 1.99, 13.12], [1.99, 1.99, 14.43], [-1.99, 1.99, 14.43], [1.99, 3.98, 15.74], [-1.99, 3.98, 15.74], [0.0, 0.0, 17.28], [0.0, 3.98, 17.28], [0.0, 5.98, 18.83], [0.0, 1.99, 18.83], [1.99, 1.99, 20.14], [-1.99, 1.99, 20.14], [1.99, 3.98, 21.45], [-1.99, 3.98, 21.45], [0.0, 0.0, 22.99], [0.0, 3.98, 22.99], [-0.0, 5.96, 24.52], [0.0, 2.01, 24.52], [1.99, 2.01, 25.87], [2.0, 5.96, 25.86], [2.3, 3.99, 27.24], [-2.33, 3.97, 27.15], [-0.03, 4.01, 27.94], [2.05, 4.29, 49.03], [-1.08, 3.42, 49.03], [0.94, 6.29, 48.42], [0.93, 2.32, 48.42], [-0.19, 0.33, 47.89], [-1.05, 5.18, 47.89], [-2.17, 2.33, 45.43], [0.95, 3.2, 45.43], [2.93, 4.31, 44.86], [-1.05, 4.31, 44.86], [0.07, 6.29, 44.29], [0.93, 1.45, 44.29], [2.06, 4.3, 41.84], [-1.06, 3.44, 41.84], [0.94, 6.31, 41.27], [0.94, 2.32, 41.27], [-0.18, 0.34, 40.7], [-1.04, 5.19, 40.7], [-2.17, 2.33, 38.25], [0.95, 3.19, 38.25], [2.93, 4.31, 37.68], [-1.05, 4.31, 37.68], [0.07, 6.29, 37.1], [0.93, 1.45, 37.11], [2.06, 4.3, 34.66], [-1.06, 3.44, 34.66], [0.94, 6.31, 34.09], [0.94, 2.32, 34.09], [-0.18, 0.34, 33.52], [-1.05, 5.19, 33.52], [-2.08, 2.39, 31.07], [1.03, 3.27, 31.12], [3.01, 4.38, 30.5], [-0.96, 4.41, 30.56], [0.15, 6.38, 29.94], [0.99, 1.54, 29.92]], "relaxed_positions_A": [[-0.01, 0.01, 6.97], [-0.0, 5.62, 7.3], [-0.0, 2.36, 7.3], [1.99, 1.99, 8.7], [1.99, 5.98, 8.7], [2.01, 3.98, 10.03], [-2.01, 3.98, 10.03], [0.0, 0.0, 11.57], [0.0, 3.98, 11.57], [0.0, 5.98, 13.12], [0.0, 1.99, 13.12], [1.99, 1.99, 14.43], [-1.99, 1.99, 14.43], [1.99, 3.98, 15.74], [-1.99, 3.98, 15.74], [0.0, 0.0, 17.28], [0.0, 3.98, 17.28], [0.0, 5.98, 18.83], [0.0, 1.99, 18.83], [1.99, 1.99, 20.14], [-1.99, 1.99, 20.14], [1.99, 3.98, 21.45], [-1.99, 3.98, 21.45], [0.0, 0.0, 22.99], [0.0, 3.98, 22.99], [0.0, 5.96, 24.54], [0.01, 2.0, 24.54], [2.01, 2.0, 25.88], [2.0, 5.95, 25.86], [2.31, 3.99, 27.25], [-2.34, 3.96, 27.18], [-0.02, 3.97, 27.91], [2.05, 4.3, 49.03], [-1.07, 3.44, 49.03], [0.94, 6.3, 48.42], [0.93, 2.33, 48.42], [-0.19, 0.34, 47.89], [-1.05, 5.19, 47.89], [-2.17, 2.34, 45.43], [0.95, 3.21, 45.43], [2.94, 4.32, 44.86], [-1.05, 4.32, 44.86], [0.07, 6.31, 44.29], [0.93, 1.46, 44.29], [2.06, 4.32, 41.84], [-1.06, 3.45, 41.84], [0.94, 6.32, 41.27], [0.94, 2.33, 41.27], [-0.18, 0.35, 40.7], [-1.04, 5.2, 40.7], [-2.17, 2.34, 38.25], [0.95, 3.21, 38.25], [2.94, 4.32, 37.67], [-1.05, 4.32, 37.68], [0.07, 6.31, 37.1], [0.93, 1.46, 37.1], [2.06, 4.32, 34.65], [-1.06, 3.45, 34.65], [0.94, 6.32, 34.08], [0.94, 2.33, 34.08], [-0.18, 0.35, 33.5], [-1.04, 5.2, 33.5], [-2.11, 2.43, 31.06], [1.01, 3.31, 31.11], [2.98, 4.43, 30.45], [-0.98, 4.45, 30.53], [0.14, 6.42, 29.9], [0.97, 1.59, 29.87]], "largest_force_eV_per_A": 0.022}, "notes_on_the_results": {"warnings": ["InGaP₂'s bare levels, and so the dipole, are those of its partly filled plane, and may be far from a real surface's. So may the line-up, where the crystals hardly bond.", "Alone, the slab of PdS₂ has states deep in its gap, as a face that isn't fully reconstructed does. Its bare levels, the dipole and the work may therefore be far from a real surface's, and so may the line-up where the crystals hardly bond.", "The joined cell has next to no gap in r²SCAN, so the offsets depend on how the states there are filled."]}, "run_times": ["structure search with the learned potential PET-MAD and D3 (68 atoms): 165 s on 16 vCPUs (AMD EPYC).", "r²SCAN+rVV10 potentials and edges of a bulk crystal in our DFT code, 2 runs (4 to 12 atoms): 5 s each on 16 vCPUs (AMD EPYC).", "HSE06 band edges of a bulk crystal in our DFT code, 2 runs (4 to 12 atoms): 8 s each on 16 vCPUs (AMD EPYC).", "r²SCAN+rVV10 relaxation of a slab in our DFT code, 5 runs (32 to 68 atoms): 47 to 630 s each on 16 vCPUs (Intel Xeon).", "r²SCAN+rVV10 single point of a slab in our DFT code, 5 runs (32 to 68 atoms): 28 to 77 s each on 16 vCPUs (Intel Xeon)."]}